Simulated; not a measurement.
{"property": "energy of slip along a plane", "host": "NiSi", "host_structure": "MnP-type", "slip": "slip by [0 0 1] on (0 1 0)", "series": ["The slip by [0 0 1] on (0 1 0) in MnP-type crystals", "Slip in MnP-type NiSi"], "definition": "It's the generalised stacking-fault energy: the excess over the perfect crystal, for each unit of area, as the crystal above a plane slips on that below. Its highest value is the unstable fault energy, and isn't a dislocation's Peierls barrier. On the straight path the atoms and the cell relax only along the normal. Its second half mirrors its first. On the free path they also relax sideways, at right angles to the vector. No atom relaxes along the vector, and the plane keeps its smallest cell, so a lower route may exist. This slip was chosen for its wide gap and short vector, and needn't be one that the crystal uses. Where the plane has unlike gaps between its layers of atoms, the curve is for one of them, which the structure shows.", "method": "r²SCAN, with plane waves and PAW, in a leaning periodic cell of 56 atoms with no vacuum, and one slip plane in its 23 Å. The learned potential PET-MAD mapped 187 shifts, up to 1.9 Å to either side of the straight path. Its lowest route gave the free path's starts. The plane waves faded out smoothly about a cutoff of 480 eV, with Gaussian smearing of 0.2 eV, and energies are taken to zero width. It was relaxed on 7×6×1 k-points, and its energy is on 11×10×2. The DFT code's search for lower electronic states ran on each final structure, on the coarser mesh, and included magnetic ones. PBEsol, RPBE and LDA repeated the highest points as single points on r²SCAN's structures, at 360, 360 and 360 eV. The structures were scaled by 0.998 for PBEsol, 1.016 for RPBE and 0.990 for LDA, which brings the pure host to that functional's own volume. There is no spin–orbit coupling, and no vibration or temperature. Neighbours are listed out to 2.76 Å, or to 1.22 times the nearest one's distance if that is more.", "known_errors": "The energy of slip hasn't been checked against measurements. Cells half as long again moved six curves' tops by 0.3% on average. A search on a wider grid, with about four times the points, found no lower unbroken path for any of 20 curves drawn at random.", "geometry_r2SCAN": {"vector_in_the_printed_cells_ang": [0.0, 5.57, 0.0], "its_length_ang": 5.57, "gap_between_the_atomic_planes_ang": 1.673}, "straight_path": {"highest_energy_mJ_per_m2": {"r2SCAN": 1927, "PBEsol": 1941, "RPBE": 1662, "LDA": 2017}, "agreement": "The methods agree on the sign. They span 355, or 19% of their mean size.", "its_share_of_the_vector": 0.29, "steepest_slope_r2SCAN_GPa": 21.69, "curve_r2SCAN": {"share_of_the_vector": [0.062, 0.125, 0.188, 0.25, 0.29, 0.312, 0.375, 0.438, 0.5], "energy_mJ_per_m2": [371, 1098, 1668, 1906, 1927, 1923, 1910, 1898, 1891], "restoring_stress_GPa": [18.91, 19.78, 11.6, 2.46, -0.15, -0.5, -0.26, -0.21, -0.01], "expansion_along_the_normal_ang": [0.05, 0.17, 0.29, 0.36, 0.38, 0.39, 0.42, 0.45, 0.47], "shortest_distance_across_the_plane_ang": ["Ni–Si 2.23", "Ni–Si 2.23", "Si–Ni 2.27", "Si–Ni 2.30", "Si–Ni 2.33", "Si–Ni 2.35", "Si–Si 2.37", "Si–Si 2.33", "Si–Si 2.33"]}, "at_the_highest_point_r2SCAN": {"on_the_coarser_mesh_mJ_per_m2": 1919, "nearest_inequivalent_atoms": [{"element": "Si", "height_ang": -2.67, "neighbours_ang": "1 Ni at 2.171, 1 Ni at 2.264, 1 Ni at 2.318, 1 Ni at 2.365, 1 Ni at 2.372, 1 Ni at 2.413, 1 Si at 2.650, 1 Si at 2.656", "bader_charge_e": 0.66}, {"element": "Ni", "height_ang": -1.19, "neighbours_ang": "1 Si at 2.171, 2 Si at 2.267, 1 Si at 2.373, 1 Ni at 2.451, 1 Ni at 2.597, 2 Ni at 2.649", "bader_charge_e": -0.55}, {"element": "Si", "height_ang": -1.05, "neighbours_ang": "1 Ni at 2.268, 1 Ni at 2.281, 1 Ni at 2.325, 1 Ni at 2.365, 1 Ni at 2.383, 1 Si at 2.478, 1 Si at 2.621", "bader_charge_e": 0.44}, {"element": "Ni", "height_ang": -1.02, "neighbours_ang": "1 Si at 2.264, 1 Si at 2.293, 1 Si at 2.325, 1 Si at 2.365, 1 Si at 2.372, 2 Ni at 2.649, 1 Ni at 2.682", "bader_charge_e": -0.36}, {"element": "Si", "height_ang": -0.99, "neighbours_ang": "1 Ni at 2.264, 1 Ni at 2.338, 1 Ni at 2.373, 1 Ni at 2.404, 1 Si at 2.478, 1 Si at 2.650", "bader_charge_e": 0.29}, {"element": "Si", "height_ang": 1.07, "neighbours_ang": "1 Ni at 2.268, 1 Ni at 2.281, 1 Ni at 2.325, 1 Ni at 2.365, 1 Ni at 2.383, 1 Si at 2.478, 1 Si at 2.621", "bader_charge_e": 0.44}], "cell_ang": [[5.111, 0.0, 0.0], [0.0, 5.569, 0.0], [0.0, 1.615, 23.795]], "atoms_ang": ["Ni 2.595 3.837 0.910", "Ni 0.039 4.517 0.909", "Si 3.469 0.464 0.913", "Si 0.914 2.320 0.911", "Ni 5.071 1.052 2.581", "Ni 2.516 1.732 2.586", "Si 4.197 3.249 2.584", "Si 1.641 5.105 2.583", "Ni 2.595 3.837 4.246", "Ni 0.039 4.517 4.252", "Si 3.469 0.464 4.258", "Si 0.914 2.320 4.259", "Ni 5.071 1.052 5.927", "Ni 2.516 1.732 5.911", "Si 4.197 3.249 5.929", "Si 1.641 5.105 5.930", "Ni 2.595 3.837 7.603", "Ni 0.039 4.517 7.580", "Si 3.469 6.034 7.608", "Si 0.914 2.320 7.617", "Ni 5.071 1.052 9.099", "Ni 2.516 1.732 9.264", "Si 4.197 3.249 9.297", "Si 1.641 5.105 9.242", "Ni 2.595 5.452 11.335", "Ni 0.039 6.132 11.500", "Si 3.469 2.080 11.357", "Si 0.914 3.936 11.302", "Ni 5.071 2.667 13.019", "Ni 2.516 3.348 12.996", "Si 4.197 4.864 12.982", "Si 1.641 1.151 12.991", "Ni 2.595 5.452 14.688", "Ni 0.039 6.132 14.672", "Si 3.469 2.080 14.669", "Si 0.914 3.936 14.670", "Ni 5.071 2.667 16.347", "Ni 2.516 3.348 16.353", "Si 4.197 4.864 16.340", "Si 1.641 1.151 16.341", "Ni 2.595 5.452 18.013", "Ni 0.039 6.132 18.018", "Si 3.469 2.080 18.016", "Si 0.914 3.936 18.015", "Ni 5.071 2.667 19.690", "Ni 2.516 3.348 19.689", "Si 4.197 4.864 19.688", "Si 1.641 6.720 19.686", "Ni 2.595 5.452 21.361", "Ni 0.039 6.132 21.362", "Si 3.469 2.080 21.361", "Si 0.914 3.936 21.360", "Ni 5.071 2.667 23.032", "Ni 2.516 3.348 23.032", "Si 4.197 4.864 23.033", "Si 1.641 6.720 23.033"]}}, "free_path": "It leapt 2.8 Å sideways between two points, past a ridge that wasn't calculated, so it gives no barrier.", "perfect_crystal_r2SCAN": {"space_group": "Pnma (62)", "unstrained_cell_to_which_the_indices_refer": {"a_ang": 5.111, "b_ang": 3.345, "c_ang": 5.57, "alpha": 90.0, "beta": 90.0, "gamma": 90.0}, "bulk_modulus_at_fixed_shape_and_sites_GPa": 191, "atoms": [{"element": "Ni", "neighbours_ang": "1 Si at 2.264, 2 Si at 2.305, 1 Si at 2.365, 2 Si at 2.390, 2 Ni at 2.644, 2 Ni at 2.689", "bader_charge_e": -0.53}, {"element": "Si", "neighbours_ang": "1 Ni at 2.264, 2 Ni at 2.305, 1 Ni at 2.365, 2 Ni at 2.390, 2 Si at 2.646", "bader_charge_e": 0.52}]}, "run_times": ["r²SCAN relaxation of the perfect crystal, in the DFT code (8 atoms): 127 s on 8 vCPUs (AMD EPYC).", "a search of paths of slip on the learned potential PET-MAD (32 atoms): 47 s on 16 vCPUs (AMD EPYC).", "r²SCAN single points of the perfect crystal, in the DFT code (56 atoms): 366 s on 8 vCPUs (AMD EPYC).", "r²SCAN relaxations and single points along a slip, in the DFT code, 26 runs (56 atoms): 264 to 721 s each on 16 vCPUs (AMD EPYC).", "PBEsol search for the perfect crystal's volume, in the DFT code (8 atoms): 15 s on 8 vCPUs (AMD EPYC).", "PBEsol single points on r²SCAN's structures, in the DFT code (56 atoms): 217 s on 16 vCPUs (AMD EPYC).", "RPBE search for the perfect crystal's volume, in the DFT code (8 atoms): 28 s on 8 vCPUs (AMD EPYC).", "RPBE single points on r²SCAN's structures, in the DFT code (56 atoms): 229 s on 16 vCPUs (AMD EPYC).", "LDA search for the perfect crystal's volume, in the DFT code (8 atoms): 21 s on 8 vCPUs (AMD EPYC).", "LDA single points on r²SCAN's structures, in the DFT code (56 atoms): 212 s on 16 vCPUs (AMD EPYC)."]}